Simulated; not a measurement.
{"formula": "Hf2SiP3", "space_group": "P-4m2", "property": "plasma frequency and Fermi velocity", "method": {"name": "r²SCAN", "program": "The DFT code and BoltzTraP2 26.3.1", "known_error": "In our tests on 28 metals, its plasma frequencies missed the measured ones by 13% in the median and were mostly too high, most of all in the magnets Fe and FeSn, at 1.7 and 2.6 times the measured."}, "notes": ["BoltzTraP2 interpolated the bands from 1260 irreducible k-points. The sums over the Fermi surface are at 300 K, without spin–orbit coupling. The plasma frequency is Drude's, unscreened. All electrons are taken to have one mean free path λ, which isn't calculated. Correlations that make electrons heavier are left out."], "values": {"plasma_frequency_eV": 4.11, "rms_fermi_velocity_1e5_m_per_s": 6.72, "resistivity_times_mean_free_path_1e-16_ohm_m2": 21.1, "lowest_plasma_frequency_eV": 1.91, "highest_plasma_frequency_eV": 4.84, "resistivity_times_mean_free_path_along_best_axis_1e-16_ohm_m2": 15.6, "resistivity_times_mean_free_path_along_worst_axis_1e-16_ohm_m2": 73.9}, "structure": {"cell": {"a": 3.504, "c": 8.009}, "sites": [["Hf", "2g", 0, 0.5, 0.2691], ["Si", "1a", 0, 0, 0], ["P", "1b", 0.5, 0.5, 0], ["P", "2g", 0, 0.5, 0.6117]], "relaxed_in": "r²SCAN", "starting_structure": "a guess, made by putting other elements into another crystal's structure, and relaxing or resizing it with learned potentials"}, "ground_state": {"method": "r²SCAN", "program": "dft", "energy_above_hull_meV_per_atom": 85, "magnetic_order": "none"}, "notes_on_the_results": {"notes": ["The plasma frequency is 4.84 eV in the ab plane and 1.91 along c, with a root mean square of 4.11. On their own k-mesh, these sums have 0.23 states per eV and atom at the Fermi level.", "The resistivity times λ is 15.6 × 10⁻¹⁶ Ω m² in the ab plane and 73.9 along c, with a harmonic mean of 21.1."]}, "run_times": {"this_property": ["r²SCAN single point with band energies, 5 runs (6 atoms, 432 k-points): from 14 s (bands at 84 k-points) to 33 s (bands at 320 k-points) on 4 vCPUs (AMD EPYC), summing to 2.0 min.", "r²SCAN single point with band energies, 2 runs (6 atoms, 432 k-points): 9 s (bands at 476 k-points) and 16 s (bands at 1,260 k-points) on 16 vCPUs (AMD EPYC).", "BoltzTraP2, band interpolation and Boltzmann transport, 4 runs (6 atoms, 3 bands): from 5 s (84 irreducible k-points) to 12 s (1,260 irreducible k-points) on 4 vCPUs (AMD EPYC), summing to 31 s.", "Together these used 17 vCPU-minutes."]}}